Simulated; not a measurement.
{"formula": "BaZnSi3O8", "space_group": "P-1", "property": "Bader charges", "method": {"name": "r²SCAN, with Bader's analysis of the density", "program": "our DFT code", "known_error": "In our tests on over 100 crystals, our DFT code's and VASP's mean charges of an element differed by 0.01 e in the median, and by about 0.3 e at most, in perchlorates, where our DFT code's match a calculation with all the electrons."}, "notes": ["Sites are numbered by element in the order of the structure's list, and are given only where an element's atoms differ by 0.05 e or more.", "A Bader charge is not an oxidation state: in a salt it's usually smaller, and in an alloy it also counts how the atoms share the space.", "Our own script averages the atoms' charges, and gives any maximum of the density on a bond between two like atoms of a non-metal or metalloid to those atoms.", "The remaining notes are on the crystal's structure and ground state.", "The gap in r²SCAN is typically 20 to 30% too narrow, by our tests."], "structure": {"cell": {"a": 7.306, "b": 7.583, "c": 8.189, "alpha": 113.33, "beta": 103.96, "gamma": 102.53}, "sites": [["Ba", "2i", 0.1301, 0.2878, 0.2592], ["Zn", "2i", 0.2136, 0.8201, 0.2044], ["Si", "2i", 0.2491, 0.1846, 0.8364], ["Si", "2i", 0.3314, 0.5842, 0.8291], ["Si", "2i", 0.366, 0.8063, 0.5907], ["O", "2i", 0.0424, 0.1288, 0.8703], ["O", "2i", 0.1993, 0.6743, 0.9442], ["O", "2i", 0.2553, 0.6948, 0.3632], ["O", "2i", 0.2701, 0.3357, 0.7408], ["O", "2i", 0.2688, 0.9724, 0.6996], ["O", "2i", 0.29, 0.6122, 0.6365], ["O", "2i", 0.3942, 0.1037, 0.3266], ["O", "2i", 0.4261, 0.3061, 0.0499]], "relaxed_in": "r²SCAN", "starting_structure": "a guess, made by putting other elements into another crystal's structure, and relaxing or resizing it with learned potentials"}, "values": {"mean_charges_e": {"Ba": 1.69, "Zn": 1.38, "Si": 3.33, "O": -1.63}, "charges_of_unlike_sites_e": {"O1": -1.58, "O2": -1.58, "O3": -1.55, "O4": -1.69, "O5": -1.7, "O6": -1.7, "O7": -1.57, "O8": -1.7}, "mean_basin_volumes_Å3": {"Ba": 25.8, "Zn": 11.4, "Si": 2.8, "O": 17.8}}, "ground_state": {"method": "r²SCAN", "program": "our DFT code", "energy_above_hull_meV_per_atom": 0, "magnetic_order": "none"}, "run_times": {"this_property": ["Our DFT code, r²SCAN single point with Bader charges (26 atoms, 120 k-points): 22 s on 16 vCPUs (AMD EPYC)."]}}